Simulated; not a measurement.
{"formula": "CaAu2(SO4)4", "space_group": "C2/m", "property": "orbital make-up of the electronic states", "method": {"name": "r²SCAN, with Löwdin's projections of the states", "program": "our DFT code", "known_error": "In our tests on 61 crystals, our DFT code and VASP agreed within 0.05 eV on a centre and 1 point on a share nine times in ten, but another choice of orbitals often changes a share by 10 to 60% of itself, and typically moves a centre by 0.1 eV, or by 0.3 for an early metal's d and 0.7 for a metal's p."}, "notes": ["Our DFT code projects the states on free atoms' orbitals, made orthogonal by Löwdin's method, and our own script averages over energy, so counts and shares are approximate.", "A shell's centre is the mean energy of the middle 80% of its filled states, over all its element's atoms, and its marks are the means around their 10% and 90% points. Its count includes its share of the bonds, so a formally empty shell has one too.", "What a shell has below the lowest energy that is counted, as in the 2s bands of N, O and F, is left out, so its count can be short.", "Energies are from the valence-band top, and states are counted down to −12 eV. A shell may have gaps between its marks, so its centre is a mean and needn't be a level. Weight in a distant band can pull a mark far out, and the centre too.", "The shares of the highest filled and the lowest empty state are means over any states that are degenerate with them. Those within 0.3 eV can differ, since a flatter band nearby can outweigh that state.", "The rest of the states lies in shells that aren't named, such as most elements' outer s, or in no orbital, as between the atoms. Most metals' empty p shells aren't projected on, so their neighbours' counts and shares take in part of that weight.", "The empty d shell of Ca is projected on for the shares, and not for the counts.", "The d shell of Ca is wide enough to take in part of the neighbours' states, so its weight in the filled states can be too high.", "These states are calculated without spin–orbit coupling, which would split Au 5d.", "The remaining notes are on the crystal's structure and ground state.", "In our tests on compounds of Rh, Ir, Pd, Pt or Au with oxygen or a halogen, the gap in r²SCAN was typically 30 to 50% narrower than HSE06's, which may itself be too wide."], "values": {"filled_shells": {"Au 5d": {"electrons_per_atom": 8.9, "centre_eV": -3.41, "lower_mark_eV": -6.8, "upper_mark_eV": -1.3}, "S 3p": {"electrons_per_atom": 1.2, "centre_eV": -6.2, "lower_mark_eV": -8.2, "upper_mark_eV": -2.9}, "O 2p": {"electrons_per_atom": 4.8, "centre_eV": -3.11, "lower_mark_eV": -7.3, "upper_mark_eV": -0.6}}, "shares_within_0.3_eV_of_the_valence_band_top_percent": {"O 2p": 87, "Au 5d": 12, "the rest": 1}, "shares_within_0.3_eV_of_the_conduction_band_bottom_percent": {"O 2p": 51, "Au 5d": 40, "S 3p": 1, "the rest": 7}, "shares_of_the_highest_filled_state_percent": {"O 2p": 80, "Au 5d": 19, "the rest": 1}, "shares_of_the_lowest_empty_state_percent": {"O 2p": 49, "Au 5d": 41, "S 3p": 2, "Ca 3d": 1, "the rest": 8}}, "structure": {"cell": {"a": 9.098, "b": 8.933, "c": 8.687, "beta": 110.86}, "sites": [["Ca", "2a", 0, 0, 0], ["Au", "2c", 0, 0, 0.5], ["Au", "2d", 0, 0.5, 0.5], ["S", "8j", 0.1634, 0.2493, 0.7411], ["O", "8j", 0.0168, 0.3479, 0.674], ["O", "8j", 0.1378, 0.1576, 0.8654], ["O", "8j", 0.1691, 0.1527, 0.5972], ["O", "8j", 0.1956, 0.1615, 0.2105]], "relaxed_in": "r²SCAN", "starting_structure": "a guess, made by putting other elements into another crystal's structure, and relaxing or resizing it with learned potentials"}, "ground_state": {"method": "r²SCAN", "program": "our DFT code", "energy_above_hull_meV_per_atom": 0, "magnetic_order": "none"}, "run_times": {"this_property": ["Our DFT code, r²SCAN single point with density of states, 2 runs (23 atoms, 48 k-points, 567-point k-mesh for the density of states): 33 to 37 s each on 16 vCPUs (AMD EPYC).", "Of these, the runs added for the analysis of the shells (methods run: r²SCAN) used 8.8 vCPU-minutes.", "Of these, the runs added for the analysis of the band edges (methods run: r²SCAN) used 9.9 vCPU-minutes.", "A calculation may also rest on runs that weren't added for it."]}}